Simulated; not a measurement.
{"formula": "Mg2In5", "space_group": "P4/mbm", "property": "relaxed structure and formation energy", "method": {"name": "r²SCAN", "program": "dft", "known_error": "On alloys and other crystals with few anions or none in our tests, it missed measured formation enthalpies by 0.05 eV per atom and volumes by 1.5% on average. Its competing phases and elements may have used any of our builds. Put on one zero, their energies agreed within 0.13 meV per atom in nine of ten, but about one magnetic run in fifty ended in another state."}, "notes": ["A learned potential took the relaxation's first steps, and DFT finished it. No distortion of lower symmetry was looked for, except any that an order of spins or orbitals brings, so the crystal may be unstable against one.", "The hull is built from a list of measured and predicted phases of these elements, in the same method. Most of those were relaxed by a learned potential and then loosely by DFT, which in a few left the potential's cell as it was.", "The states at the Fermi level are averaged over about 0.1 eV.", "A label such as In1 counts that element's sites, in the structure's order.", "The formation energy is relative to hcp Mg and tetragonal In."], "structure": {"cell": {"a": 10.381, "c": 3.173}, "sites": [["Mg", "4g", 0.1785, 0.6785, 0], ["In", "2c", 0, 0.5, 0.5], ["In", "8j", 0.065, 0.2038, 0.5]], "relaxed_in": "r²SCAN", "before_relaxation": {"source": "a guess, made by putting other elements into another crystal's structure, and relaxing or resizing it with learned potentials", "space_group": "P4/mbm", "cell": {"a": 10.301, "c": 3.189}, "sites": [["Mg", "4g", 0.1808, 0.6808, 0], ["In", "2c", 0, 0.5, 0.5], ["In", "8j", 0.062, 0.2043, 0.5]]}}, "values": {"formation_energy_eV_per_atom": -0.096, "energy_above_hull_meV_per_atom": 0, "cohesive_energy_eV_per_atom": 2.3, "band_gap_eV": 0.0, "states_at_fermi_level_per_eV_per_atom": 0.41, "unenhanced_sommerfeld_coefficient_mJ_per_K2_per_mol_of_atoms": 0.96, "density_g_per_cm3": 6.05, "volume_Å3_per_atom": 24.43, "magnetic_order": "none", "dimensions_of_bonding": 3, "is_polar": false, "nearest_neighbours_Å": {"Mg–In": 3.06}, "neighbours": {"Mg": "10 In (2 at 3.06, 4 at 3.11 and 4 at 3.23 Å) and 2 Mg at 3.17 Å", "In1": "4 Mg at 3.06 Å and 6 In (4 at 3.15 and 2 at 3.17 Å)", "In2": "4 Mg (2 at 3.11 and 2 at 3.23 Å) and 6 In at 3.14 to 3.39 Å"}, "lowest_mixture_of_other_formulas": [{"formula": "Mg3In4", "space_group": "Cmmm", "share_of_atoms": 0.667, "formation_energy_eV_per_atom": -0.123, "structure_is_by_analogy": true}, {"formula": "In", "space_group": "Cmce", "share_of_atoms": 0.333, "formation_energy_eV_per_atom": -0.019, "lies_below_the_elements_reference": true, "structure_is_by_analogy": true}], "energy_above_that_mixture_meV_per_atom": -8}, "notes_on_the_results": {"notes": ["Another structure of this formula, one built by analogy with a form of Mg₂Ga₅, in space group I4/mmm, lies 11 meV per atom above the crystal.", "The relaxed crystal is itself among the listed phases, one built by analogy with a form of Ti₂In₅.", "No moments survive from a start with parallel spins."]}, "run_times": {"relaxation_and_ground_state": ["The learned potential PET-MAD, first guess at the structure, which DFT may not use (14 atoms): 11 s on 4 vCPUs (AMD EPYC).", "r²SCAN single point, 4 runs (14 atoms): from 11 s (108 k-points, light settings) to 23 s (256 k-points) on 4 vCPUs (AMD EPYC), summing to 65 s.", "r²SCAN relaxation, 2 runs (14 atoms, 4 steps): 8 s (108 k-points) and 12 s (256 k-points) on 16 vCPUs (AMD EPYC).", "r²SCAN single point with band energies (14 atoms, 126 k-points, bands at 96 k-points): 11 s on 16 vCPUs (AMD EPYC).", "Together these used 13 vCPU-minutes."]}}